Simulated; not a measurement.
{"material": "F-43m BP(110) on F-43m HoAuSn(110)", "family": "junctions of semiconductors and insulators", "design": {"substrate": "HoAuSn", "film": "BP", "fit": 1}, "method": "One abrupt interface between two stoichiometric slabs in vacuum, at 0 K, with the film strained to the substrate. Indices are on the axes of each space group's standard setting. Each crystal was relaxed beforehand in r²SCAN+rVV10 in VASP. The learned potential PET-MAD ranked its faces and endings, and with D3 chose the arrangement, and but for magnetic metals and some other magnets set the film's thinning and inner displacements and each slab's far face, which DFT holds as they are. r²SCAN+rVV10 in our DFT code (PAW, 480 eV, dipole correction) relaxed up to 6 Å on each side of the interface, and the same atoms of each slab alone, for up to three pairs of endings. The values are those of the pair with the highest work of separation less the cost of its two cuts, which is the potential's less what the bare slabs gain in DFT. Band edges are those of the unstrained bulk crystals in HSE06, plus any spin–orbit shift from r²SCAN in VASP, lined up by the atoms' potentials in each slab's middle, and followed to the interface along any field there.", "check_against_measurements": {"summary": "The valence offsets were compared with published measurements on 103 pairs, whatever face was measured, and the conduction offsets on 40, many of them derived from measured gaps. They were 0.91 and 0.93 eV off (root mean square). Half of the valence offsets were within 0.38 eV, but 19 missed by over 1 eV, and the worst by 3.9 eV. Sorted afterwards, those with a face that is said to be made neutral by a partly filled plane, or with a warning of a field, did no better than predicting no change, and those with a gap of over 6 eV were about 1.2 eV off. The work and the dipole are unchecked. About a fifth of the library was added after this comparison: most of its magnets, ordered alloys and semimetals, every crystal of over 24 atoms, and those with Pr, Nd or a noble gas.", "properties": {"valence offset": {"bar": "missed, with a mean error in a change of 0.92 eV, against a bar of 0.35 and 1.76 for predicting no change", "least_change_taken_as_resolved": "0.95 eV"}, "conduction offset": {"bar": "missed, with a mean error in a change of 0.70 eV, against a bar of 0.35 and 1.42 for predicting no change", "least_change_taken_as_resolved": "0.95 eV"}}}, "known_limit": "Where our DFT code holds a lanthanide's 4f shell in the core, it uses pslibrary's PAW files with an added f projector. That projector was set by agreement with VASP, so a repeat in VASP isn't wholly independent. Our DFT code often warns that a k-mesh, which is shifted off Γ, lacks the crystal's symmetry. For 107 bulk crystals with that warning, the HSE06 gaps were within 0.1 eV of VASP's. Its effect on the slabs is untested.", "warnings": ["The 4f electrons of Ho are held in the core, as for a trivalent atom, by pslibrary's PAW files with an added f projector that was set by agreement with VASP.", "Nothing tests how far the two crystals would react in time, or whether this interface could be grown. Other faces, endings or oxygen contents can give very different values."], "caution": "Some of these results are doubtful; see the notes after them.", "substrate": {"formula": "HoAuSn", "space_group": "F-43m", "lattice_lengths_A": [6.638, 6.638, 6.638], "face": "(110)", "cells_in_the_ending": 1, "outer_planes_before_relaxing": "HoAuSn, HoAuSn at 2.3 Å", "on_the_relaxed_bare_face": "each element's outermost atom lies at a depth of 0.0 Å for Sn, 0.2 Å for Ho and 0.3 Å for Au", "hse06_gap_eV": 0.04, "r2scan_rvv10_gap_without_spin_orbit_coupling_eV": 0.12, "spin_orbit_coupling_included": true, "bare_ionisation_energy_eV": 3.95, "bare_electron_affinity_eV": 3.91}, "film": {"formula": "BP", "space_group": "F-43m", "lattice_lengths_A": [4.527, 4.527, 4.527], "face": "(110)", "cells_in_the_ending": 1, "outer_planes_before_relaxing": "BP, BP at 1.6 Å", "on_the_relaxed_bare_face": "each element's outermost atom lies at a depth of 0.0 Å for P and 0.4 Å for B", "note": "The lattice lengths are the unstrained crystal's, and the bare levels the strained film's.", "hse06_gap_eV": 1.95, "r2scan_rvv10_gap_without_spin_orbit_coupling_eV": 1.38, "spin_orbit_coupling_included": false, "bare_ionisation_energy_eV": 6.39, "bare_electron_affinity_eV": 4.44}, "fit": "2 cells of BP(110) on 1 of HoAuSn(110), with [001] along [1-10], in 31.2 Å² and 86 atoms; the film is strained by +3.7% and +3.7% in the plane and −0.9% along its normal", "values": {"valence_offset_eV": -1.25, "conduction_offset_eV": 0.66, "work_of_separation_J_per_m2": 1.87, "shortest_distance_across_A": 2.42, "interface_dipole_eV": 1.2, "alignment": "straddling (type I), with the lower conduction edge in HoAuSn and the higher valence edge in HoAuSn"}, "standard_errors": {}, "definitions": {"valence_offset_eV": "The film's valence edge less the substrate's.", "conduction_offset_eV": "The film's conduction edge less the substrate's.", "work_of_separation_J_per_m2": "The energy to part the interface into two relaxed slabs, with the film still strained.", "shortest_distance_across_A": "The shortest distance between an atom of the substrate and one of the film.", "interface_dipole_eV": "How far joining raises the film's levels against the substrate's, from where a common vacuum level puts them."}, "search": ["the learned potential PET-MAD, with D3's dispersion, relaxed 32 placings, and has a work of separation of 1.89 J/m² for this one", "HoAuSn ends, before relaxing and in one cell of its face, in HoAuSn, HoAuSn at 2.3 Å", "BP ends, before relaxing and in one cell of its face, in BP, BP at 1.6 Å", "the potential has no spin, and was given Y in place of Ho"], "other_endings": [], "bonding": "shortest distance across 2.42 Å (P–Au, the film's atom first); contacts within 1.17 times their covalent radii and 0.7 Å of both atoms' shortest: P–Au 3.2 per nm² at 2.42 Å, B–Sn 3.2 per nm² at 2.48 Å, B–Ho 3.2 per nm² at 2.62 Å, P–Ho 6.4 per nm² at 2.91–3.15 Å", "structure": {"cell_A": [[4.694, 0.0, 0.0], [0.0, 6.638, 0.0], [0.0, 0.0, 57.6]], "symbols": "Ho Au Sn Ho Au Sn Ho Au Sn Ho Au Sn Ho Au Sn Ho Au Sn Ho Au Sn Ho Au Sn Ho Au Sn Ho Au Sn B P B P B P B P B P B P B P B P B P B P B P B P B P B P B P B P B P B P B P B P B P B P B P B P B P B P B P B P", "substrate_atoms": 30, "positions_from_the_learned_potential_A": [[2.34, 3.34, 6.93], [4.69, 1.53, 6.91], [2.35, 6.6, 6.72], [0.0, 0.02, 9.25], [2.35, 5.0, 9.28], [4.69, 3.35, 9.26], [2.35, 3.32, 11.64], [0.0, 1.66, 11.64], [2.35, 0.0, 11.64], [0.0, 0.0, 13.99], [2.35, 4.98, 13.99], [0.0, 3.32, 13.99], [2.35, 3.32, 16.34], [0.0, 1.66, 16.34], [2.35, 0.0, 16.34], [0.0, 0.0, 18.68], [2.35, 4.98, 18.68], [0.0, 3.32, 18.68], [2.35, 3.32, 21.03], [0.0, 1.66, 21.03], [2.35, 0.0, 21.03], [0.0, 0.0, 23.38], [2.35, 4.98, 23.38], [0.0, 3.32, 23.38], [2.34, 3.27, 25.68], [4.69, 1.61, 25.77], [2.37, 6.62, 25.79], [0.19, 0.31, 28.38], [2.33, 4.94, 27.97], [4.66, 3.43, 28.06], [1.12, 1.04, 50.44], [0.19, 6.02, 50.88], [3.69, 6.01, 49.24], [2.58, 1.04, 49.23], [1.33, 1.04, 47.64], [0.17, 6.02, 47.64], [3.68, 6.02, 46.05], [2.52, 1.04, 46.05], [1.33, 1.04, 44.46], [0.17, 6.02, 44.46], [3.68, 6.02, 42.88], [2.52, 1.04, 42.88], [1.33, 1.04, 41.29], [0.17, 6.02, 41.29], [3.68, 6.02, 39.71], [2.52, 1.04, 39.71], [1.33, 1.04, 38.12], [0.17, 6.02, 38.12], [3.68, 6.02, 36.53], [2.52, 1.04, 36.53], [1.33, 1.04, 34.95], [0.18, 6.02, 34.95], [3.68, 6.02, 33.37], [2.53, 1.04, 33.37], [1.34, 1.06, 31.79], [0.21, 6.03, 31.78], [3.53, 6.04, 30.46], [2.5, 1.05, 30.13], [1.12, 4.36, 50.44], [0.19, 2.7, 50.88], [3.69, 2.69, 49.24], [2.58, 4.36, 49.23], [1.33, 4.36, 47.64], [0.17, 2.7, 47.64], [3.68, 2.7, 46.05], [2.52, 4.36, 46.05], [1.33, 4.36, 44.46], [0.17, 2.7, 44.46], [3.68, 2.7, 42.88], [2.52, 4.36, 42.88], [1.33, 4.36, 41.29], [0.17, 2.7, 41.29], [3.68, 2.7, 39.71], [2.52, 4.36, 39.71], [1.33, 4.36, 38.12], [0.17, 2.7, 38.12], [3.68, 2.7, 36.53], [2.52, 4.36, 36.53], [1.33, 4.36, 34.95], [0.17, 2.7, 34.95], [3.68, 2.69, 33.36], [2.52, 4.35, 33.37], [1.29, 4.34, 31.8], [0.18, 2.69, 31.77], [3.68, 2.72, 30.22], [2.58, 4.38, 30.33]], "relaxed_positions_A": [[2.34, 3.34, 6.93], [4.69, 1.53, 6.91], [2.35, 6.6, 6.72], [0.0, 0.02, 9.25], [2.35, 5.0, 9.28], [4.69, 3.35, 9.26], [2.35, 3.32, 11.64], [0.0, 1.66, 11.64], [2.35, 0.0, 11.64], [0.0, 0.0, 13.99], [2.35, 4.98, 13.99], [0.0, 3.32, 13.99], [2.35, 3.32, 16.34], [0.0, 1.66, 16.34], [2.35, 0.0, 16.34], [0.0, 0.0, 18.68], [2.35, 4.98, 18.68], [0.0, 3.32, 18.68], [2.35, 3.32, 21.03], [0.0, 1.66, 21.03], [2.35, 0.0, 21.03], [0.0, 0.0, 23.38], [2.35, 4.98, 23.38], [0.0, 3.32, 23.38], [2.35, 3.28, 25.69], [4.7, 1.61, 25.76], [2.37, 6.62, 25.76], [0.27, 0.32, 28.35], [2.38, 4.98, 27.95], [4.68, 3.43, 28.01], [1.1, 1.05, 50.4], [0.17, 6.02, 50.84], [3.67, 6.02, 49.2], [2.56, 1.04, 49.2], [1.31, 1.04, 47.6], [0.15, 6.02, 47.6], [3.66, 6.02, 46.01], [2.5, 1.04, 46.01], [1.31, 1.04, 44.43], [0.15, 6.02, 44.43], [3.66, 6.02, 42.84], [2.5, 1.04, 42.84], [1.31, 1.04, 41.26], [0.15, 6.02, 41.26], [3.66, 6.02, 39.67], [2.5, 1.04, 39.67], [1.31, 1.04, 38.08], [0.15, 6.02, 38.08], [3.66, 6.02, 36.5], [2.5, 1.04, 36.5], [1.32, 1.04, 34.91], [0.15, 6.02, 34.9], [3.66, 6.03, 33.3], [2.5, 1.05, 33.32], [1.32, 1.07, 31.75], [0.18, 6.03, 31.7], [3.49, 6.02, 30.3], [2.46, 1.07, 30.11], [1.1, 4.37, 50.4], [0.17, 2.71, 50.84], [3.67, 2.7, 49.2], [2.56, 4.36, 49.2], [1.31, 4.36, 47.6], [0.15, 2.7, 47.6], [3.66, 2.7, 46.01], [2.5, 4.36, 46.01], [1.31, 4.36, 44.43], [0.15, 2.7, 44.43], [3.66, 2.7, 42.84], [2.5, 4.36, 42.84], [1.31, 4.36, 41.26], [0.15, 2.7, 41.26], [3.66, 2.7, 39.67], [2.5, 4.36, 39.67], [1.31, 4.36, 38.08], [0.15, 2.7, 38.08], [3.66, 2.7, 36.5], [2.5, 4.36, 36.5], [1.31, 4.36, 34.91], [0.15, 2.7, 34.91], [3.65, 2.7, 33.32], [2.5, 4.36, 33.31], [1.26, 4.34, 31.74], [0.15, 2.69, 31.73], [3.67, 2.7, 30.16], [2.57, 4.36, 30.28]], "largest_force_eV_per_A": 0.063}, "notes_on_the_results": {"warnings": ["r²SCAN all but closes HoAuSn's gap, so its edges are less sure.", "In the slab of BP, the elements' potentials have shifted from the bulk's by amounts that differ by 0.25 eV, and their mean places its edges.", "The joined cell has next to no gap in r²SCAN, so the offsets depend on how the states there are filled."]}, "run_times": ["structure search with the learned potential PET-MAD and D3 (86 atoms): 141 s on 16 vCPUs (AMD EPYC).", "r²SCAN+rVV10 potentials and edges of a bulk crystal in our DFT code, 2 runs (2 to 3 atoms): 5 to 6 s each on 16 vCPUs (AMD EPYC, Intel Xeon).", "HSE06 band edges of a bulk crystal in our DFT code (3 atoms): 20 s on 16 vCPUs (AMD EPYC).", "HSE06 band edges of a bulk crystal in our DFT code (2 atoms): 7 s on 16 vCPUs (Intel Xeon).", "r²SCAN+rVV10 relaxation of a slab in our DFT code, 3 runs (30 to 86 atoms): 89 to 410 s each on 16 vCPUs (Intel Xeon).", "r²SCAN+rVV10 single point of a slab in our DFT code, 3 runs (30 to 86 atoms): 19 to 200 s each on 16 vCPUs (AMD EPYC, Intel Xeon)."]}